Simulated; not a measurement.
{"formula": "Fr3YS3", "space_group": "C2/m", "property": "Bader charges", "method": {"name": "r²SCAN+rVV10, with Bader's analysis of the density", "program": "our DFT code", "known_error": "In our tests on over 100 crystals, our DFT code's and VASP's mean charges of an element differed by 0.01 e in the median, and by about 0.3 e at most, in perchlorates, where our DFT code's match a calculation with all the electrons."}, "notes": ["A Bader charge is not an oxidation state: in a salt it's usually smaller, and in an alloy it also counts how the atoms share the space.", "Our own script averages the atoms' charges, and gives any maximum of the density on a bond between two like atoms of a non-metal or metalloid to those atoms.", "The values leave out spin–orbit coupling.", "The remaining notes are on the crystal's structure and ground state.", "Nearly all the compounds of Fr from which the hull is built are copies of like elements' compounds, so a missing competing phase is likelier than usual.", "The gap in r²SCAN+rVV10 is typically 20 to 30% too narrow, by our tests."], "structure": {"cell": {"a": 9.57, "b": 14.302, "c": 8.638, "beta": 102.46}, "sites": [["Fr", "4g", 0, 0.1781, 0], ["Fr", "4h", 0, 0.26, 0.5], ["Fr", "4i", 0.3755, 0, 0.1415], ["Y", "4i", 0.1723, 0, 0.6451], ["S", "4i", 0.0976, 0, 0.3319], ["S", "8j", 0.1998, 0.3548, 0.224]], "relaxed_in": "r²SCAN+rVV10", "starting_structure": "a guess, made by putting other elements into another crystal's structure, with its cell estimated from like compounds, by learned potentials and a fit to DFT's volumes"}, "values": {"mean_charges_e": {"Fr": 0.79, "Y": 1.91, "S": -1.43}, "mean_basin_volumes_Å3": {"Fr": 46.0, "Y": 17.1, "S": 42.8}}, "ground_state": {"method": "r²SCAN+rVV10", "program": "our DFT code", "energy_above_hull_meV_per_atom": 59, "magnetic_order": "none"}, "run_times": {"this_property": ["Our DFT code, r²SCAN+rVV10 single point with Bader charges (14 atoms, 84 k-points): 13 s on 16 vCPUs (AMD EPYC)."]}}